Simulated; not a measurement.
{"subject": "Diffusion of the Al interstitial along the coincidence interface of Al3Sc(111) with Ti(0001)", "series": ["Interstitials diffusing along the coincidence interface of Al3Sc(111) with Ti(0001), in which the moving element changes", "Diffusion of the Al interstitial along interfaces of Al3Sc (L12), in which the liner or cap changes"], "method": "Plane-wave PAW r²SCAN, at a cutoff of 360 eV, with no spin–orbit coupling, zero-point energy, tunnelling or entropy. The periodic cell has 120 sites and one defect, 10.0 Å from its images. Its size is fixed, as are the atoms at its second interface, 14.2 Å away through the Al3Sc and 9.4 Å on the other side. The perfect crystal's cell has 108 sites, and meshes that are about as dense. A learned potential proposed the defect's forms and the hops between them, some of several atoms at once, from 4.5 Å into the Al3Sc, where heights are negative, to 1.0 Å beyond the interface. An optimiser of ours then relaxed on r²SCAN's forces the forms that might be lowest, and the forms and saddles of the lowest routes, aiming at 0.03 eV/Å, on 4 k-points and with a Gaussian smearing of 0.25 eV. Those runs had no spin. Hops in which atoms pass from site to site in a ring round the cell, or that take an antisite about half its width from the rest of the defect, were left out. Each relaxed hop was traced from end to end, in steps that move no atom by more than about 1 Å, so a short one may have no points but its ends and its top. No frequencies were calculated. Each energy is a single point on 27 k-points, with a search for lower electronic states, extrapolated from a smearing of 0.15 eV. There the program solves a few k-points and interpolates to the rest, and the search's trials take a coarser mesh. The other methods are such single points on r²SCAN's deciding structures, on 27 k-points, scaled to their own volume of Al3Sc: PBEsol (330 eV, lengths × 0.9961) and RPBE (330 eV, lengths × 1.0128). Lengths, charges and moments are r²SCAN's. A route is a chain of hops that carries the defect on without end, at least partly along the named direction, and its migration barrier is its highest point over that defect's lowest form. Forms with Al on the other element's site, beside an extra atom of that, were sought too, and a barrier counts from one if it's lowest. Hops to them weren't sought systematically, though any that turned up count, and that atom wasn't followed away. The clean interface has the crystal's composition, and a strongly bound defect may mean that a real one doesn't. Each migration barrier counts from the lowest state in its own cell, so where the interface binds the mover it can have a higher one than the crystal and still carry more.", "known_errors": "In random cases without a gap, a second search, twice as hard and on another potential, changed the easiest direction's value by 0.03 eV on average (2% of the mean value), and by over 0.1 eV in 4 of 32, and the other direction's by 0.02 eV on average (1% of the mean value), and by over 0.1 eV in 3 of 32. In tests, mostly of metals' grain boundaries, a new search in a cell of about twice the area changed the easiest direction's value by 0.15 eV on average (8% of the mean value), and by over 0.1 eV in 7 of 12, and the other direction's by 0.13 eV on average (6% of the mean value), and by over 0.1 eV in 3 of 11. One ordered boundary or interface at 0 K isn't a real one, which is more disordered and has many routes.", "lab_check": "This sort missed its lab check, of activation energies along wires' interfaces. Differences between liners or caps were off by 0.39 eV, or 128% of their measured size. Real liners and caps are often amorphous, and ours are crystals.", "clean_interface": {"method": "r²SCAN", "surface_cells_of_wire_and_partner": [1, 4], "angle_between_their_shortest_lattice_vectors_deg": 0.0, "wire_strain_percent": 0, "partner_principal_strains_percent": [-1.6, -1.6], "wire_thickness_A": 14.2, "partner_thickness_A": 9.5, "wire_atoms_in_a_full_layer": 12, "wire_atoms_added_at_the_interface": 0, "wires_outer_layers": [{"atoms": 12, "spacing_from_the_partners_first_layer_A": 2.37}], "pairs_across_the_interface": {"Al-Ti": {"shortest_A": 2.79, "within_3.37_A": {"pairs_per_nm2": 31.1, "mean_A": 2.86}}, "Sc-Ti": {"shortest_A": 3.02, "within_3.96_A": {"pairs_per_nm2": 10.4, "mean_A": 3.02}}}, "work_of_separation_J_m2": 3.39, "work_of_parting_one_layer_within_the_wire_J_m2": 2.6, "found_by": "learned potentials' searches over translations and the number of the wire's formula units, with the lowest forms relaxed in r²SCAN. The orientation and termination were chosen, and the interface was kept sharp."}, "doubts": ["Some of these results are doubtful; see the notes after them."], "in_the_perfect_crystal": [{"defect": "the Al interstitial", "searched": {"PET-MAD": {"starts": 114, "forms": 3, "paths": 89}, "r²SCAN": {"forms": 3, "paths": 1, "further_tops_looked_at": 4}}, "forms": [{"form": "A", "atoms_between_sites": ["Al"], "Al_atom_farthest_off_a_site": {"neighbours_A": {"Al": [2.52, 2.53, 2.53, 2.53, 2.53, 2.53]}, "next_atom_beyond_those_A": 3.45, "Voronoi_volume_A3": 15.5, "from_the_nearest_Al_site_A": 2.01}, "host_atoms_well_off_their_sites": 1, "over_the_lowest_form_eV": {"r²SCAN": 0.0}}, {"form": "B", "atoms_between_sites": ["Al", "Al"], "Al_atom_farthest_off_a_site": {"neighbours_A": {"Al": [2.42, 2.52, 2.52, 2.52, 2.52, 2.87], "Sc": [3.02, 3.02, 3.02, 3.02]}, "next_atom_beyond_those_A": 4.1, "Voronoi_volume_A3": 14.9, "from_the_nearest_Al_site_A": 1.23}, "host_atoms_well_off_their_sites": 2, "over_the_lowest_form_eV": {"r²SCAN": 0.07}}, {"form": "C", "atoms_between_sites": ["Al", "Al"], "Al_atom_farthest_off_a_site": {"neighbours_A": {"Al": [2.18, 2.55, 2.56, 2.65, 2.65], "Sc": [2.35]}, "next_atom_beyond_those_A": 2.88, "Voronoi_volume_A3": 14.4, "from_the_nearest_Al_site_A": 1.09, "Bader_charge_e": -0.71}, "host_atoms_well_off_their_sites": 2, "over_the_lowest_form_eV": {"r²SCAN": 2.85}}], "main_hops": [{"hop": 1, "between_forms": ["B", "A"], "atoms_that_move_A": [["Al", 0.82]], "Al_at_the_top": {"neighbours_A": {"Al": [2.42, 2.52, 2.52, 2.52, 2.52, 2.87], "Sc": [3.02, 3.02, 3.02, 3.02]}, "next_atom_beyond_those_A": 4.1, "Voronoi_volume_A3": 14.9}, "top": "Its higher end, as no barrier was found between the two.", "top_over_its_two_ends_eV": {"r²SCAN": [0.0, 0.07]}, "top_over_the_lowest_form_eV": {"r²SCAN": 0.07}}], "lowest_route_in_any_direction": {"hops_in_a_repeat": 2, "repeat_A": 4.09, "highest_hop": 1, "migration_barrier_eV": {"r²SCAN": 0.07, "PBEsol": 0.04, "RPBE": 0.05}}}], "at_the_interface": [{"defect": "the Al interstitial", "searched": {"PET-MAD": {"starts": 216, "forms": 12, "paths": 50}, "r²SCAN": {"forms": 4, "paths": 2, "further_tops_looked_at": 4}}, "forms": [{"form": "A", "atoms_between_sites": ["Al"], "Al_atom_farthest_off_a_site": {"height_A": -4.46, "neighbours_A": {"Al": [2.52, 2.52, 2.52, 2.58, 2.58, 2.58]}, "next_atom_beyond_those_A": 3.09, "Voronoi_volume_A3": 15.5, "from_the_nearest_Al_site_A": 1.92}, "host_atoms_well_off_their_sites": 1, "over_the_lowest_form_eV": {"r²SCAN": 0.0}}, {"form": "B", "atoms_between_sites": ["Al"], "Al_atom_farthest_off_a_site": {"height_A": -2.81, "neighbours_A": {"Al": [2.49, 2.49, 2.49, 2.57, 2.57, 2.57]}, "next_atom_beyond_those_A": 3.04, "Voronoi_volume_A3": 15.3, "from_the_nearest_Al_site_A": 1.81}, "host_atoms_well_off_their_sites": 1, "over_the_lowest_form_eV": {"r²SCAN": 0.06}}, {"form": "C", "atoms_between_sites": ["Al", "Ti"], "Al_atom_farthest_off_a_site": {"height_A": 0.39, "neighbours_A": {"Ti": [2.4, 2.62, 2.62, 2.86, 2.87], "Al": [2.45, 2.45, 3.01], "Sc": [2.8]}, "next_atom_beyond_those_A": 3.23, "Voronoi_volume_A3": 14.8, "from_the_nearest_Al_site_A": 2.09}, "host_atoms_well_off_their_sites": 2, "over_the_lowest_form_eV": {"r²SCAN": 0.46}}], "main_hops": [{"hop": 1, "between_forms": ["A", "B"], "atoms_that_move_A": [["Al", 1.24], ["Al", 1.23]], "Al_at_the_top": {"height_A": -4.25, "neighbours_A": {"Al": [2.44, 2.54, 2.54, 2.54, 2.54, 2.92], "Sc": [2.93, 2.97, 2.97, 3.03]}, "next_atom_beyond_those_A": 4.08, "Voronoi_volume_A3": 14.9}, "top_over_its_two_ends_eV": {"r²SCAN": [0.12, 0.06]}, "top_over_the_lowest_form_eV": {"r²SCAN": 0.12}}], "lowest_route_along_[10-1]": {"hops_in_a_repeat": 2, "repeat_A": {"[10-1]": 2.89, "[-12-1]": 5.0}, "highest_hop": 1, "migration_barrier_eV": {"r²SCAN": 0.12, "PBEsol": 0.08, "RPBE": 0.1}}, "lowest_route_along_[-12-1]": {"hops_in_a_repeat": 2, "repeat_A": {"[10-1]": 2.89, "[-12-1]": 5.0}, "highest_hop": 1, "migration_barrier_eV": {"r²SCAN": 0.12, "PBEsol": 0.08, "RPBE": 0.1}}}], "result": {"in the perfect crystal": {"migration_barrier_eV": {"r²SCAN": 0.07, "PBEsol": 0.04, "RPBE": 0.05}}, "along [10-1]": {"migration_barrier_eV": {"r²SCAN": 0.12, "PBEsol": 0.08, "RPBE": 0.1}}, "along [-12-1]": {"migration_barrier_eV": {"r²SCAN": 0.12, "PBEsol": 0.08, "RPBE": 0.1}}, "segregation_energy_eV_negative_if_bound": {"r²SCAN": -0.76, "PBEsol": -0.8, "RPBE": -0.7}, "easiest_top_over_the_lowest_state_in_the_perfect_crystal_eV": {"r²SCAN": -0.64, "PBEsol": -0.72, "RPBE": -0.6}, "easiest_direction_less_the_perfect_crystal_eV": {"r²SCAN": 0.05, "PBEsol": 0.04, "RPBE": 0.04}, "agreement": "In r²SCAN, PBEsol and RPBE the difference is within 0.05 eV of zero.", "with_the_segregation_energy_counted": {"about": "That difference plus the segregation energy is the change in the activation energy of the flux that this defect carries, while it's dilute and in equilibrium with the perfect crystal. A strongly bound one soon fills its sites, and then gains less. Another defect may carry more.", "easiest_direction_less_the_perfect_crystal_eV": {"r²SCAN": -0.71, "PBEsol": -0.76, "RPBE": -0.66}, "agreement": "The methods agree on the sign. In r²SCAN, PBEsol and RPBE that flux has a lower activation energy along the interface. They span 0.10 eV, or 13% of the largest."}, "log10_rates": {"about": "The common logarithm of (kT/h) exp(−E/kT), per second, with that migration barrier as E. The prefactor is assumed, and entropies and correlation are left out, so it may be off by a few powers of ten. It's for a defect that is already there.", "at_100_C": {"easiest direction": {"r²SCAN": 11.3, "PBEsol": 11.8, "RPBE": 11.5, "spread": 0.5}, "perfect crystal": {"r²SCAN": 11.9, "PBEsol": 12.4, "RPBE": 12.2, "spread": 0.5}}, "at_400_C": {"easiest direction": {"r²SCAN": 12.2, "PBEsol": 12.5, "RPBE": 12.4, "spread": 0.3}, "perfect crystal": {"r²SCAN": 12.6, "PBEsol": 12.8, "RPBE": 12.8, "spread": 0.2}}}}, "structures": {"of": "the Al interstitial, at the interface, relaxed in r²SCAN", "cell_A": [[8.6688, 5.0049, 0.0], [-8.6688, 5.0049, 0.0], [-2.8896, 1.6683, 23.6332]], "interface_at_z_A": 11.82, "symbols": "Sc Ti Ti Ti Ti Sc Ti Ti Ti Ti Sc Ti Ti Ti Ti Al Al Al Al Al Al Al Al Al Sc Sc Sc Sc Sc Ti Ti Ti Ti Ti Ti Ti Ti Ti Ti Ti Ti Sc Sc Sc Sc Sc Ti Ti Ti Ti Ti Ti Ti Ti Ti Ti Ti Ti Sc Sc Sc Sc Sc Ti Ti Ti Ti Ti Ti Ti Ti Ti Ti Ti Ti Al Al Al Al Al Al Al Al Al Al Al Al Al Al Al Al Al Al Al Al Al Al Al Al Al Al Al Al Al Al Al Al Al Al Al Al Al Al Al Al Al Al Al Al Al Al", "lowest_form_A": [[-1.45, 5.85, 22.47], [2.9, 1.69, 19.96], [-1.45, 4.17, 19.96], [-0.02, 1.69, 19.96], [1.44, 4.18, 20.17], [-4.34, 10.86, 22.47], [0.01, 6.69, 19.96], [-4.34, 9.17, 19.96], [-2.91, 6.69, 19.96], [-1.45, 9.19, 20.17], [1.44, 10.86, 22.47], [5.79, 6.69, 19.96], [1.44, 9.17, 19.96], [2.87, 6.69, 19.96], [4.33, 9.19, 20.17], [-2.85, 3.32, 22.36], [-4.34, 5.9, 22.36], [-0.05, 3.32, 22.36], [-5.74, 8.33, 22.36], [-7.23, 10.91, 22.36], [-2.94, 8.33, 22.36], [0.04, 8.33, 22.36], [-1.45, 10.91, 22.36], [2.84, 8.33, 22.36], [-1.46, 2.52, 1.13], [1.44, 0.84, 3.45], [1.44, 4.13, 5.92], [-1.33, 2.44, 8.22], [1.44, 0.84, 10.44], [0.01, 5.01, 13.1], [-1.47, 2.52, 12.94], [-2.9, 5.0, 13.1], [1.44, 2.5, 13.1], [2.91, 1.69, 15.31], [-1.45, 4.16, 15.32], [-0.03, 1.69, 15.31], [1.44, 4.18, 15.4], [0.02, 5.0, 17.76], [-1.45, 2.51, 17.66], [-2.92, 5.0, 17.76], [1.44, 2.54, 17.76], [-4.33, 7.52, 1.13], [-1.45, 5.85, 3.45], [-1.4, 9.21, 5.92], [-4.46, 7.45, 8.22], [-1.45, 5.84, 10.6], [-2.89, 10.01, 13.1], [-4.32, 7.52, 12.94], [-5.8, 10.01, 13.1], [-1.45, 7.52, 13.1], [0.01, 6.69, 15.32], [-4.34, 9.16, 15.32], [-2.91, 6.69, 15.32], [-1.45, 9.19, 15.4], [-2.87, 10.0, 17.76], [-4.34, 7.51, 17.66], [-5.81, 10.0, 17.76], [-1.45, 7.55, 17.76], [1.44, 7.51, 1.13], [4.33, 5.85, 3.45], [4.28, 9.21, 5.92], [1.44, 7.65, 8.22], [4.33, 5.84, 10.6], [2.88, 10.02, 13.1], [1.44, 7.49, 12.94], [-0.0, 10.02, 13.1], [4.33, 7.52, 13.1], [5.79, 6.69, 15.32], [1.44, 9.16, 15.31], [2.86, 6.69, 15.32], [4.33, 9.19, 15.4], [2.91, 10.0, 17.76], [1.44, 7.52, 17.66], [-0.03, 10.0, 17.76], [4.33, 7.55, 17.76], [-0.02, 5.03, 1.1], [1.44, 2.48, 1.1], [-2.87, 5.03, 1.1], [2.88, 3.38, 3.45], [4.35, 0.82, 3.45], [0.0, 3.38, 3.45], [-0.22, 1.8, 5.62], [-1.48, 4.2, 5.85], [3.1, 1.8, 5.62], [-0.02, 5.13, 8.24], [1.44, 3.02, 8.62], [-2.78, 4.97, 8.24], [2.87, 3.38, 10.8], [4.35, 0.81, 10.79], [0.01, 3.38, 10.8], [-2.92, 10.03, 1.1], [-1.45, 7.5, 1.1], [-5.77, 10.03, 1.1], [-0.04, 8.34, 3.45], [1.44, 5.86, 3.52], [-2.9, 8.35, 3.52], [-2.86, 6.7, 5.85], [-4.31, 9.21, 5.85], [-0.01, 6.65, 5.85], [-3.0, 9.98, 8.24], [-1.54, 7.44, 8.24], [-5.76, 10.13, 8.24], [-0.04, 8.34, 10.79], [1.44, 5.79, 10.68], [-2.84, 8.38, 10.68], [2.86, 10.04, 1.1], [4.33, 7.5, 1.1], [0.02, 10.04, 1.1], [5.78, 8.35, 3.52], [7.2, 5.83, 3.45], [2.92, 8.35, 3.45], [2.89, 6.65, 5.85], [1.44, 8.94, 5.62], [5.74, 6.69, 5.85], [3.32, 9.77, 8.62], [4.42, 7.44, 8.24], [-0.44, 9.77, 8.62], [5.72, 8.38, 10.68], [7.2, 5.82, 10.79], [2.92, 8.34, 10.79], [1.44, 0.84, 7.35]], "top_of_the_easiest_route_A": [[-1.45, 5.85, 22.47], [2.9, 1.69, 19.96], [-1.45, 4.17, 19.96], [-0.02, 1.69, 19.96], [1.44, 4.18, 20.17], [-4.34, 10.86, 22.47], [0.01, 6.69, 19.96], [-4.34, 9.17, 19.96], [-2.91, 6.69, 19.96], [-1.45, 9.19, 20.17], [1.44, 10.86, 22.47], [5.79, 6.69, 19.96], [1.44, 9.17, 19.96], [2.87, 6.69, 19.96], [4.33, 9.19, 20.17], [-2.85, 3.32, 22.36], [-4.34, 5.9, 22.36], [-0.05, 3.32, 22.36], [-5.74, 8.33, 22.36], [-7.23, 10.91, 22.36], [-2.94, 8.33, 22.36], [0.04, 8.33, 22.36], [-1.45, 10.91, 22.36], [2.84, 8.33, 22.36], [-1.45, 2.52, 1.13], [1.44, 0.83, 3.43], [1.44, 4.12, 5.98], [-1.29, 2.52, 8.23], [1.44, 0.94, 10.42], [0.0, 5.02, 13.14], [-1.51, 2.48, 12.99], [-2.89, 5.0, 13.08], [1.44, 2.51, 13.17], [2.92, 1.67, 15.33], [-1.46, 4.14, 15.33], [-0.04, 1.67, 15.33], [1.44, 4.18, 15.44], [0.02, 5.0, 17.76], [-1.45, 2.51, 17.67], [-2.92, 5.0, 17.76], [1.44, 2.54, 17.77], [-4.34, 7.52, 1.13], [-1.45, 5.86, 3.45], [-1.45, 9.18, 5.86], [-4.5, 7.52, 8.23], [-1.42, 5.84, 10.57], [-2.9, 10.0, 13.08], [-4.28, 7.48, 12.98], [-5.79, 10.03, 13.14], [-1.43, 7.53, 13.08], [0.02, 6.71, 15.32], [-4.33, 9.15, 15.33], [-2.88, 6.68, 15.32], [-1.45, 9.19, 15.38], [-2.86, 10.0, 17.76], [-4.34, 7.51, 17.67], [-5.81, 10.01, 17.76], [-1.45, 7.55, 17.76], [1.44, 7.52, 1.14], [4.33, 5.86, 3.45], [4.34, 9.18, 5.86], [1.44, 7.5, 8.24], [4.31, 5.84, 10.57], [2.88, 10.03, 13.06], [1.44, 7.51, 12.9], [-0.0, 10.03, 13.06], [4.31, 7.53, 13.08], [5.76, 6.68, 15.32], [1.44, 9.17, 15.28], [2.86, 6.71, 15.32], [4.33, 9.19, 15.38], [2.91, 10.0, 17.76], [1.44, 7.52, 17.66], [-0.03, 10.0, 17.76], [4.33, 7.55, 17.76], [-0.02, 5.03, 1.1], [1.44, 2.49, 1.1], [-2.87, 5.03, 1.09], [2.87, 3.37, 3.46], [4.35, 0.82, 3.43], [0.01, 3.37, 3.46], [-0.19, 1.72, 5.63], [-1.47, 4.19, 5.81], [3.07, 1.72, 5.63], [-0.24, 5.22, 8.05], [1.44, 3.57, 8.92], [-2.91, 5.01, 8.27], [2.93, 3.36, 10.94], [4.35, 0.8, 10.72], [-0.05, 3.36, 10.94], [-2.92, 10.03, 1.09], [-1.45, 7.5, 1.1], [-5.77, 10.04, 1.1], [-0.0, 8.35, 3.48], [1.44, 5.84, 3.51], [-2.91, 8.34, 3.49], [-2.87, 6.68, 5.86], [-4.31, 9.2, 5.81], [0.01, 6.71, 5.8], [-2.88, 10.01, 8.27], [-1.56, 7.54, 8.26], [-5.54, 10.23, 8.05], [-0.03, 8.38, 10.72], [1.44, 5.74, 10.75], [-2.85, 8.37, 10.69], [2.86, 10.03, 1.09], [4.33, 7.5, 1.1], [0.02, 10.03, 1.1], [5.79, 8.34, 3.49], [7.2, 5.82, 3.43], [2.88, 8.35, 3.48], [2.87, 6.71, 5.8], [1.44, 9.19, 5.85], [5.75, 6.68, 5.86], [3.09, 9.82, 8.4], [4.44, 7.54, 8.26], [-0.21, 9.82, 8.4], [5.73, 8.36, 10.69], [7.2, 5.8, 10.72], [2.92, 8.38, 10.72], [1.44, 1.54, 7.56]]}, "notes_on_the_results": {"doubts": ["For the Al interstitial, at the interface: the host can rebuild around it into a structure that is 0.48 eV lower in r²SCAN, at the relaxations' settings. That was set aside, so its forms here are only metastable, and a route through rebuilt ones might have a lower top."]}, "run_times": ["search for forms and paths on the learned potential PET-MAD (121 atoms): 1,210 s on 16 vCPUs (AMD EPYC).", "r²SCAN relaxations of forms, paths and saddles in the DFT code, 13 runs (109 to 121 atoms): 61 to 2,954 s each on 8 vCPUs (AMD EPYC, Intel Xeon).", "search for forms and paths on the learned potential PET-MAD, 7 runs (109 to 121 atoms): 2 to 801 s each on 8 vCPUs (AMD EPYC, Intel Xeon).", "r²SCAN single point, with a search for lower electronic states, in the DFT code, 9 runs (108 to 121 atoms): 287 to 3,473 s each on 8 vCPUs (Intel Xeon).", "PBEsol stresses of the perfect crystal, for its lattice, in the DFT code (4 atoms): 5 s on 16 vCPUs (AMD EPYC).", "PBEsol single point, with a search for lower electronic states, in the DFT code, 7 runs (108 to 121 atoms): 92 to 493 s each on 8 vCPUs (AMD EPYC, AMD EPYC 9755, Intel Xeon).", "RPBE stresses of the perfect crystal, for its lattice, in the DFT code (4 atoms): 5 s on 16 vCPUs (AMD EPYC).", "RPBE single point, with a search for lower electronic states, in the DFT code, 7 runs (108 to 121 atoms): 135 to 566 s each on 8 vCPUs (AMD EPYC, AMD EPYC 9755, Intel Xeon)."]}